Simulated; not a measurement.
{"formula": "K2EuP4O12", "space_group": "I-4", "property": "orbital make-up of the electronic states", "method": {"name": "r²SCAN, with Löwdin's projections of the states", "program": "our DFT code", "known_error": "In our tests on 61 crystals, our DFT code and VASP agreed within 0.05 eV on a centre and 1 point on a share nine times in ten, but another choice of orbitals often changes a share by 10 to 60% of itself, and typically moves a centre by 0.1 eV, or by 0.3 for an early metal's d and 0.7 for a metal's p."}, "notes": ["Our DFT code projects the states on free atoms' orbitals, made orthogonal by Löwdin's method, and our own script averages over energy, so counts and shares are approximate.", "A shell's centre is the mean energy of the middle 80% of its filled states, over all its element's atoms, and its marks are the means around their 10% and 90% points. Its count includes its share of the bonds, so a formally empty shell has one too.", "Energies are from the valence-band top, and states are counted down to −12 eV, or −17 for K 3p. A shell may have gaps between its marks, so its centre is a mean and needn't be a level. Weight in a distant band can pull a mark far out, and the centre too.", "The shares of the highest filled and the lowest empty state are means over any states that are degenerate with them. Those within 0.3 eV can differ, since a flatter band nearby can outweigh that state.", "The d shell of Eu is wide enough to take in part of the neighbours' states, so its weight in the filled states can be too high.", "These states are calculated without spin–orbit coupling, which would split Eu 4f.", "The remaining notes are on the crystal's structure and ground state.", "r²SCAN can make the volume of a compound of divalent Eu 5% too small.", "r²SCAN puts europium's filled 4f states too high, so the real gap may be much wider than r²SCAN's.", "r²SCAN can choose the wrong magnetic order, or give one to a crystal that really has none."], "caution": "Some of these results are doubtful; see the notes after them.", "structure": {"cell": {"a": 7.426, "c": 10.162}, "sites": [["K", "4e", 0, 0, 0.1735], ["Eu", "2c", 0, 0.5, 0.25], ["P", "8g", 0.1583, 0.22, 0.5341], ["O", "8g", 0.0542, 0.8043, 0.565], ["O", "8g", 0.1121, 0.6923, 0.0408], ["O", "8g", 0.189, 0.7523, 0.3365]], "relaxed_in": "r²SCAN", "starting_structure": "a guess, made by putting other elements into another crystal's structure, and relaxing or resizing it with learned potentials"}, "values": {"filled_shells": {"K 3p": {"electrons_per_atom": 6.0, "centre_eV": -16.29, "lower_mark_eV": -16.5, "upper_mark_eV": -16.2}, "Eu 5d": {"electrons_per_atom": 0.8, "centre_eV": -8.27, "lower_mark_eV": -10.6, "upper_mark_eV": -6.1}, "Eu 4f": {"electrons_per_atom": 7.0, "centre_eV": -0.06, "lower_mark_eV": -0.1, "upper_mark_eV": 0.0}, "P 3p": {"electrons_per_atom": 0.8, "centre_eV": -9.38, "lower_mark_eV": -11.0, "upper_mark_eV": -6.8}, "O 2p": {"electrons_per_atom": 4.6, "centre_eV": -7.72, "lower_mark_eV": -10.5, "upper_mark_eV": -6.0}}, "shares_within_0.3_eV_of_the_valence_band_top_percent": {"Eu 4f": 99}, "shares_within_0.3_eV_of_the_conduction_band_bottom_percent": {"O 2p": 4, "the rest": 96}, "shares_of_the_highest_filled_state_percent": {"Eu 4f": 97, "O 2p": 1, "Eu 5d": 1, "the rest": 1}, "shares_of_the_lowest_empty_state_percent": {"O 2p": 2, "Eu 4f": 1, "the rest": 97}, "other_spins_edge_below_the_valence_band_top_eV": 5.83, "other_spins_edge_above_the_conduction_band_bottom_eV": 0.06, "top_and_bottom_have_opposite_spins": false}, "ground_state": {"method": "r²SCAN", "program": "our DFT code", "energy_above_hull_meV_per_atom": 3, "magnetic_order": "ferromagnetic", "kind_of_order_is_decided_in_this_method": false}, "notes_on_the_results": {"notes": ["What a shell has below the lowest energy that is counted, as in the 2s bands of N, O and F, is left out, so its count can be short. That limit may run through a band here, so the marks and centres of P 3p and O 2p may depend on it.", "The highest energy at which K 3p holds most of the states is −16.22 eV, and the next band begins 0.30 eV above that.", "The rest of the states lies in shells that aren't named, such as most elements' outer s, or in no orbital, as between the atoms. At the conduction-band bottom it is so large that the named shells are a poor description. Most metals' empty p shells aren't projected on, so their neighbours' counts and shares take in part of that weight.", "The remaining notes are on the crystal's structure and ground state.", "The magnetic order is undecided, since the lowest states are too close to rank with confidence. The spins lie 7.3 Å or more apart and hardly couple, so they would be paramagnetic at all but the lowest temperatures."]}, "run_times": {"this_property": ["Our DFT code, r²SCAN single point with density of states (19 atoms, 6×6×6 k-mesh, 11×11×11 k-mesh for the density of states, spin-polarised): 83 s on 16 vCPUs (AMD EPYC)."]}}